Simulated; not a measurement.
{"material": "Fm-3m TaN(100) on F-43m BAs(100)", "family": "metals on semiconductors and insulators", "design": {"substrate": "BAs", "film": "TaN Fm-3m", "fit": 1}, "method": "One abrupt interface between two stoichiometric slabs in vacuum, at 0 K, with the film strained to the substrate. Indices are on the axes of each space group's standard setting. Each crystal was relaxed beforehand in r²SCAN+rVV10 in VASP. The learned potential PET-MAD ranked its faces and endings, and with D3 chose the arrangement, and but for magnetic metals and some other magnets set the film's thinning and inner displacements and each slab's far face, which DFT holds as they are. r²SCAN+rVV10 in our DFT code (PAW, 480 eV, dipole correction) relaxed up to 6 Å on each side of the interface, and the same atoms of each slab alone, for up to three pairs of endings. The values are those of the pair whose joined cell has the lowest energy in that DFT, once their unlike far faces are allowed for. The joined cells have the same atoms, and what one far face costs more than another is taken from single points of the same method, on slabs as wide as one repeat of the ending, which have those far faces, as the potential relaxed them, under the same top. Band edges are those of the unstrained bulk crystals in HSE06, plus any spin–orbit shift, lined up by the atoms' potentials in each slab's middle, and followed to the interface along any field there. The spin–orbit shifts of BAs are from r²SCAN in VASP. A bare slab's levels follow its field only until a band edge reaches the Fermi level, but the dipole follows it all the way, as the joined cell's levels do.", "check_against_measurements": {"summary": "The barriers were compared with published measurements on 249 pairs, whatever face was measured and with a pair's two barriers related by its measured gap, and were 0.45 eV off for electrons and 0.53 for holes (root mean square), with the largest misses on wide gaps. Their differences between two substrates under one metal beat predicting none, though for electrons only narrowly without the gaps of over 5 eV, but those between two metals on one substrate didn't: they were 0.44 eV off against 0.38, though 70% of those measured at 0.2 eV or more had the right sign. The works were compared with those of 62 pairs, mostly from liquid drops on ceramics or glass and then raised by 28% (the median by which the solid metals' calculated surface energies exceed their liquids' measured surface tensions), and were 0.76 J/m² too high on average, most of all on nitrides, SiC and diamond, and their differences were worse than predicting none (1.04 against 0.54 J/m²). The dipole is unchecked. Where two metals' barriers were calculated to differ by 0.65 eV or more, the measured difference was typically a third of that, so a ranking of metals is the calculation's, and may not hold in real contacts. The 25 electron barriers that were calculated at 0.6 eV or less, with 1.5 eV or more for holes, were 0.5 eV too low on average. About a fifth of the library was added after this comparison: most of its magnets, ordered alloys and semimetals, every crystal of over 24 atoms, and those with Pr, Nd or a noble gas. Eleven electron barriers with those metals, seven of them Cr's, were then 0.77 eV off, or 0.43 without Cr on BN, which was 2.2 eV too low. Three more were stopped unfinished.", "properties": {"electron barrier": {"bar": "missed, with an error in a change of substrate of 0.63 eV, against a bar of 0.40 and 1.31 for predicting no change", "least_change_taken_as_resolved": "0.65 eV"}, "hole barrier": {"bar": "missed, with an error in a change of substrate of 0.80 eV, against a bar of 0.40 and 1.71 for predicting no change", "least_change_taken_as_resolved": "0.8 eV"}}, "failed": {"a barrier's change between two metals on one substrate": "an error of 0.44 eV, against a bar of 0.40 and 0.38 for predicting no change", "work of separation": "an error in a change of 1.04 J/m², against a bar of 0.45 and 0.54 for predicting no change"}}, "known_limit": "Against measurements of liquid metals on crystals with a gap, this method's works of separation did worse than predicting no change. They are those of ideal, clean faces, and can be many times the measured ones, above all on diamond, SiC and nitrides. Our DFT code often warns that a k-mesh, which is shifted off Γ, lacks the crystal's symmetry. For 107 bulk crystals with that warning, the HSE06 gaps were within 0.1 eV of VASP's. Its effect on the slabs is untested.", "warnings": ["Nothing tests how far the two crystals would react in time, or whether this interface could be grown. Other faces, endings or oxygen contents can give very different values."], "caution": "Some of these results are doubtful; see the notes after them.", "substrate": {"formula": "BAs", "space_group": "F-43m", "lattice_lengths_A": [4.78, 4.78, 4.78], "face": "(100)", "cells_in_the_ending": 4, "outer_planes_before_relaxing": "B₂, As₄ at 1.2 Å, B₄ at 2.4 Å", "on_the_relaxed_bare_face": "each element's outermost atom lies at a depth of 0.0 Å for B and 0.6 Å for As", "hse06_gap_eV": 1.75, "r2scan_rvv10_gap_without_spin_orbit_coupling_eV": 1.34, "spin_orbit_coupling_included": true, "bare_ionisation_energy_eV": null, "bare_electron_affinity_eV": null}, "film": {"formula": "TaN", "space_group": "Fm-3m", "lattice_lengths_A": [4.389, 4.389, 4.389], "face": "(100)", "cells_in_the_ending": 1, "outer_planes_before_relaxing": "TaN, TaN at 2.2 Å", "on_the_relaxed_bare_face": "each element's outermost atom lies at a depth of 0.0 Å for N and 0.4 Å for Ta", "note": "The lattice lengths are the unstrained crystal's, and the bare levels the strained film's.", "bare_work_function_eV": 3.21}, "fit": "5 cells of TaN(100) on 4 of BAs(100), with [031] along [011], in 45.7 Å² and 140 atoms; the film is strained by −2.6% and −2.6% in the plane and +1.5% along its normal", "values": {"electron_barrier_eV": 1.45, "hole_barrier_eV": 0.3, "work_of_separation_J_per_m2": 2.14, "shortest_distance_across_A": 1.54, "interface_dipole_eV": -1.57}, "standard_errors": {}, "definitions": {"electron_barrier_eV": "The substrate's conduction edge less the Fermi level.", "hole_barrier_eV": "The Fermi level less the substrate's valence edge.", "work_of_separation_J_per_m2": "The energy to part the interface into two relaxed slabs, with the film still strained.", "shortest_distance_across_A": "The shortest distance between an atom of the substrate and one of the film.", "interface_dipole_eV": "How far joining raises the film's levels against the substrate's, from where a common vacuum level puts them."}, "search": ["the learned potential PET-MAD, with D3's dispersion, relaxed 32 placings of 2 pairs of endings, and has a work of separation of 1.92 J/m² for this one", "BAs(100) is made neutral by a partly filled outer plane, and ends, before relaxing and in 4 cells of its face, in B₂, As₄ at 1.2 Å, B₄ at 2.4 Å", "TaN ends, before relaxing and in one cell of its face, in TaN, TaN at 2.2 Å"], "other_endings": null, "bonding": "shortest distance across 1.54 Å (N–B, the film's atom first); contacts within 1.17 times their covalent radii and 0.7 Å of both atoms' shortest: N–B 2.2 per nm² at 1.54 Å, Ta–B 4.4 per nm² at 2.20–2.79 Å, Ta–As 10.9 per nm² at 2.65–3.27 Å", "structure": {"cell_A": [[6.761, 0.0, 0.0], [0.0, 6.761, 0.0], [0.0, 0.0, 50.4]], "symbols": "B B As As As As B B B B As As As As B B B B As As As As B B B B As As As As B B B B As As As As B B B B As As As As B B B B As As As As B B B B As As As As B B B B As As As As B B B B As As As As B B Ta N Ta N Ta N Ta N Ta N Ta N Ta N Ta N Ta N Ta N Ta N Ta N Ta N Ta N Ta N Ta N Ta N Ta N Ta N Ta N Ta N Ta N Ta N Ta N Ta N Ta N Ta N Ta N Ta N Ta N", "substrate_atoms": 80, "positions_from_the_learned_potential_A": [[3.37, 3.38, 6.79], [3.38, 6.76, 7.01], [3.38, 1.74, 7.87], [3.38, 5.02, 7.87], [0.0, 2.06, 7.69], [0.0, 4.7, 7.69], [5.19, 5.01, 9.02], [5.19, 1.75, 9.02], [1.58, 5.01, 9.02], [1.58, 1.75, 9.02], [5.05, 3.38, 10.26], [5.11, 6.76, 10.15], [1.71, 3.38, 10.26], [1.65, 0.0, 10.15], [0.0, 0.0, 11.39], [0.0, 3.38, 11.42], [3.38, 6.76, 11.35], [3.38, 3.38, 11.44], [0.0, 5.07, 12.59], [0.0, 1.69, 12.59], [3.38, 5.07, 12.59], [3.38, 1.69, 12.59], [1.69, 1.69, 13.78], [1.69, 5.07, 13.78], [5.07, 1.69, 13.78], [5.07, 5.07, 13.78], [1.69, 0.0, 14.98], [1.69, 3.38, 14.98], [5.07, 0.0, 14.98], [5.07, 3.38, 14.98], [3.38, 3.38, 16.17], [3.38, 0.0, 16.17], [0.0, 3.38, 16.17], [0.0, 0.0, 16.17], [3.38, 1.69, 17.37], [3.38, 5.07, 17.37], [0.0, 1.69, 17.37], [0.0, 5.07, 17.37], [5.07, 5.07, 18.56], [5.07, 1.69, 18.56], [1.69, 5.07, 18.56], [1.69, 1.69, 18.56], [5.07, 3.38, 19.76], [5.07, 0.0, 19.76], [1.69, 3.38, 19.76], [1.69, 0.0, 19.76], [0.0, 0.0, 20.95], [0.0, 3.38, 20.95], [3.38, 0.0, 20.95], [3.38, 3.38, 20.95], [0.0, 5.07, 22.15], [0.0, 1.69, 22.15], [3.38, 5.07, 22.15], [3.38, 1.69, 22.15], [1.69, 1.69, 23.34], [1.69, 5.07, 23.34], [5.07, 1.69, 23.34], [5.07, 5.07, 23.34], [1.69, 0.0, 24.54], [1.69, 3.38, 24.54], [5.07, 0.0, 24.54], [5.07, 3.38, 24.54], [3.38, 3.38, 25.75], [3.38, 6.76, 25.73], [6.76, 3.39, 25.72], [0.0, 6.75, 25.71], [3.39, 1.67, 26.94], [3.36, 5.08, 26.94], [0.01, 1.68, 26.87], [6.75, 5.09, 26.92], [5.06, 5.06, 28.1], [5.14, 1.61, 28.1], [1.66, 5.14, 28.16], [1.65, 1.7, 28.07], [5.13, 3.32, 29.24], [5.16, 6.68, 29.37], [1.63, 3.41, 29.28], [1.59, 0.13, 29.38], [3.39, 0.35, 30.35], [3.38, 3.04, 30.16], [4.73, 3.96, 43.23], [5.4, 5.99, 43.61], [5.4, 6.0, 41.29], [4.73, 3.97, 41.02], [4.71, 3.97, 38.74], [5.39, 6.0, 39.04], [5.36, 6.0, 36.77], [4.71, 3.95, 36.5], [4.68, 3.98, 34.26], [5.37, 5.95, 34.51], [5.45, 6.06, 32.14], [4.88, 3.97, 32.2], [6.08, 1.25, 43.23], [6.75, 3.28, 43.61], [6.76, 3.29, 41.29], [6.08, 1.26, 41.02], [6.07, 1.26, 38.74], [6.74, 3.29, 39.04], [6.75, 3.29, 36.75], [6.08, 1.25, 36.46], [6.05, 1.2, 34.21], [6.74, 3.28, 34.53], [6.72, 3.29, 31.34], [6.06, 1.42, 32.06], [2.02, 2.6, 43.23], [2.7, 4.63, 43.61], [2.7, 4.64, 41.29], [2.02, 2.62, 41.02], [2.01, 2.61, 38.74], [2.68, 4.64, 39.04], [2.69, 4.67, 36.77], [2.02, 2.62, 36.48], [2.05, 2.61, 34.24], [2.66, 4.66, 34.49], [2.67, 4.46, 32.17], [1.76, 2.54, 32.17], [3.37, 6.66, 43.23], [4.05, 1.93, 43.61], [4.05, 1.94, 41.29], [3.38, 6.67, 41.02], [3.36, 6.67, 38.74], [4.04, 1.94, 39.04], [4.04, 1.91, 36.77], [3.36, 6.67, 36.35], [3.35, 6.68, 34.11], [4.08, 1.93, 34.54], [3.96, 1.98, 32.07], [3.36, 6.54, 31.76], [0.67, 5.31, 43.23], [1.35, 0.58, 43.61], [1.35, 0.59, 41.29], [0.67, 5.32, 41.02], [0.66, 5.32, 38.74], [1.33, 0.59, 39.04], [1.35, 0.57, 36.76], [0.64, 5.32, 36.45], [0.67, 5.35, 34.19], [1.33, 0.62, 34.51], [1.28, 0.49, 32.11], [0.63, 5.15, 32.0]], "relaxed_positions_A": [[3.37, 3.38, 6.79], [3.38, 6.76, 7.01], [3.38, 1.74, 7.87], [3.38, 5.02, 7.87], [0.0, 2.06, 7.69], [0.0, 4.7, 7.69], [5.19, 5.01, 9.02], [5.19, 1.75, 9.02], [1.58, 5.01, 9.02], [1.58, 1.75, 9.02], [5.05, 3.38, 10.26], [5.11, 6.76, 10.15], [1.71, 3.38, 10.26], [1.65, 0.0, 10.15], [0.0, 0.0, 11.39], [0.0, 3.38, 11.42], [3.38, 6.76, 11.35], [3.38, 3.38, 11.44], [0.0, 5.07, 12.59], [0.0, 1.69, 12.59], [3.38, 5.07, 12.59], [3.38, 1.69, 12.59], [1.69, 1.69, 13.78], [1.69, 5.07, 13.78], [5.07, 1.69, 13.78], [5.07, 5.07, 13.78], [1.69, 0.0, 14.98], [1.69, 3.38, 14.98], [5.07, 0.0, 14.98], [5.07, 3.38, 14.98], [3.38, 3.38, 16.17], [3.38, 0.0, 16.17], [0.0, 3.38, 16.17], [0.0, 0.0, 16.17], [3.38, 1.69, 17.37], [3.38, 5.07, 17.37], [0.0, 1.69, 17.37], [0.0, 5.07, 17.37], [5.07, 5.07, 18.56], [5.07, 1.69, 18.56], [1.69, 5.07, 18.56], [1.69, 1.69, 18.56], [5.07, 3.38, 19.76], [5.07, 0.0, 19.76], [1.69, 3.38, 19.76], [1.69, 0.0, 19.76], [0.0, 0.0, 20.95], [0.0, 3.38, 20.95], [3.38, 0.0, 20.95], [3.38, 3.38, 20.95], [0.0, 5.07, 22.15], [0.0, 1.69, 22.15], [3.38, 5.07, 22.15], [3.38, 1.69, 22.15], [1.69, 1.69, 23.34], [1.69, 5.07, 23.34], [5.07, 1.69, 23.34], [5.07, 5.07, 23.34], [1.69, 0.0, 24.54], [1.69, 3.38, 24.54], [5.07, 0.0, 24.54], [5.07, 3.38, 24.54], [3.38, 3.38, 25.75], [3.38, 6.76, 25.74], [6.76, 3.4, 25.72], [0.01, 6.75, 25.72], [3.4, 1.67, 26.95], [3.36, 5.08, 26.95], [0.01, 1.69, 26.86], [6.76, 5.08, 26.95], [5.04, 5.05, 28.12], [5.16, 1.61, 28.09], [1.68, 5.13, 28.2], [1.65, 1.72, 28.06], [5.11, 3.31, 29.25], [5.13, 6.69, 29.37], [1.66, 3.39, 29.34], [1.58, 0.15, 29.37], [3.37, 0.5, 30.29], [3.42, 2.78, 30.17], [4.72, 3.98, 43.37], [5.4, 6.0, 43.75], [5.4, 6.01, 41.43], [4.72, 3.99, 41.15], [4.71, 3.98, 38.88], [5.38, 6.01, 39.18], [5.29, 6.04, 36.87], [4.69, 3.94, 36.61], [4.72, 4.02, 34.31], [5.39, 5.98, 34.59], [5.42, 6.07, 32.18], [4.87, 3.96, 32.26], [6.07, 1.27, 43.37], [6.75, 3.3, 43.75], [6.75, 3.31, 41.43], [6.07, 1.28, 41.15], [6.06, 1.28, 38.88], [6.74, 3.31, 39.18], [6.74, 3.31, 36.9], [6.1, 1.27, 36.58], [6.02, 1.22, 34.23], [6.73, 3.3, 34.6], [6.69, 3.28, 31.38], [6.04, 1.44, 32.08], [2.02, 2.62, 43.37], [2.69, 4.65, 43.75], [2.7, 4.66, 41.43], [2.02, 2.63, 41.15], [2.0, 2.63, 38.88], [2.68, 4.66, 39.18], [2.7, 4.77, 36.88], [2.02, 2.69, 36.6], [2.01, 2.61, 34.29], [2.67, 4.66, 34.51], [2.67, 4.5, 32.24], [1.74, 2.58, 32.23], [3.37, 6.68, 43.37], [4.04, 1.95, 43.75], [4.05, 1.96, 41.43], [3.37, 6.69, 41.15], [3.36, 6.69, 38.88], [4.03, 1.96, 39.18], [4.01, 1.86, 36.87], [3.35, 6.69, 36.2], [3.34, 6.68, 34.12], [4.05, 1.98, 34.6], [3.92, 1.96, 32.15], [3.35, 6.58, 31.67], [0.66, 5.33, 43.37], [1.34, 0.6, 43.75], [1.34, 0.6, 41.43], [0.67, 5.34, 41.15], [0.65, 5.34, 38.88], [1.33, 0.6, 39.18], [1.41, 0.59, 36.86], [0.6, 5.35, 36.55], [0.66, 5.38, 34.21], [1.3, 0.63, 34.6], [1.28, 0.51, 32.13], [0.6, 5.13, 32.05]], "largest_force_eV_per_A": 0.042}, "notes_on_the_results": {"warnings": ["The slab of BAs carries a field, by which its levels are put 0.17 eV higher at the interface than in its middle. The values are less sure for that.", "Alone, the slab of BAs has states deep in its gap, as a face that isn't fully reconstructed does. Its bare levels, the dipole and the work may therefore be far from a real surface's, and so may the line-up where the crystals hardly bond.", "The comparison with measurements ranked the pairs of endings by their works of separation less the learned potential's costs of cutting their faces, and wasn't repeated with this ranking."], "why_null": "Values of other_endings, bare_ionisation_energy_eV and bare_electron_affinity_eV that aren't known to be sound are left out."}, "run_times": ["structure search with the learned potential PET-MAD and D3 (140 atoms): 331 s on 16 vCPUs (AMD EPYC).", "r²SCAN+rVV10 potentials and edges of a bulk crystal in our DFT code (2 atoms): 4 s on 16 vCPUs (AMD EPYC).", "HSE06 band edges of a bulk crystal in our DFT code (2 atoms): 8 s on 16 vCPUs (Intel Xeon).", "r²SCAN+rVV10 relaxation of a slab in our DFT code, 5 runs (60 to 140 atoms): 122 to 1,096 s each on 16 vCPUs (AMD EPYC, Intel Xeon).", "r²SCAN+rVV10 single point of a slab in our DFT code, 5 runs (60 to 140 atoms): 70 to 355 s each on 16 vCPUs (AMD EPYC).", "r²SCAN+rVV10 single points of two or three slabs that differ in their far faces, for the ranking, in our DFT code (80 to 88 atoms): 333 s on 16 vCPUs (Intel Xeon).", "HSE06 band edges of BAs, at listed points and over the zone, in our DFT code (2 atoms): 9 s on 16 vCPUs (AMD EPYC)."]}